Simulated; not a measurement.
{"series": "Adsorption of ammonia and the methylamines on amorphous HfO₂ with 6.7 OH per nm², beyond DFT", "what_changes": "the number of methyl groups", "about": "These values are gathered from the members' own records, and the series may have further members that aren't given here. A pair of members is compared in the methods that have both. The methods disagree on it if two put it in opposite orders, each by more than any stated margin, and it's otherwise too close to tell if one is within that margin. Signs are counted likewise. A percentage is null where the mean size is within the margin. Agreement between methods doesn't show that they're right.", "quantities": [{"quantity": "adsorption energy, in eV", "methods_and_checks": ["Plane-wave PAW DFT, with one adsorbate in a periodic slab's cell. A learned potential proposed the poses, r²SCAN+rVV10 relaxed the best, and the other functionals took its lowest structure, which they relaxed again on metals and left as it was elsewhere, so another form may be lower in them. Each value is for the lowest structure found in which the adsorbate stays whole, counted from the clean slab and the free adsorbate, and is negative for binding. A member that reacted in every start, or in effect in its lowest structure, is missing. Reactions weren't searched for and no barrier was calculated, so a member with no remark on a lower product may be only metastable too. Members can also differ in their cell, as each one's coverage shows, and unlike surfaces in their slab's thickness and in how fully they're ended. The methods beyond DFT are single points on r²SCAN+rVV10's structures. The RPA takes the whole slab and PBEsol's orbitals, and rSE adds renormalised single excitations. A CCSD(T)-corrected value is RPA+rSE's on the slab, or failing that r²SCAN+rVV10's, plus CCSD(T)'s difference from it on a capped cluster."], "members": [{"member": "NH3", "note": "0.8 per nm²; N bonded to the surface's Hf at 2.42 Å, reaching below the outermost atoms; in r²SCAN+rVV10 its class is unchecked against measurements; in RPA+rSE its class is unchecked against measurements", "RPA+rSE": -1.06, "RPA": -0.94, "r²SCAN+rVV10": -1.06, "rev-vdW-DF2": -0.93, "RPBE-D3": -0.9, "HSE06-D3": -1.03, "ωB97M-V": -1.07}, {"member": "MeNH2", "note": "0.8 per nm²; N bonded to the surface's Hf at 2.42 Å, reaching below the outermost atoms; in r²SCAN+rVV10 its class is unchecked against measurements; in RPA+rSE its class is unchecked against measurements", "RPA+rSE": -1.27, "RPA": -1.11, "r²SCAN+rVV10": -1.26, "rev-vdW-DF2": -1.1, "RPBE-D3": -1.11, "HSE06-D3": -1.25, "ωB97M-V": -1.29}, {"member": "HNMe2", "note": "0.8 per nm²; N bonded to the surface's Hf at 2.43 Å, reaching below the outermost atoms; in r²SCAN+rVV10 its class is unchecked against measurements; in RPA+rSE its class is unchecked against measurements", "RPA+rSE": -1.39, "RPA": -1.2, "r²SCAN+rVV10": -1.36, "rev-vdW-DF2": -1.18, "RPBE-D3": -1.2, "HSE06-D3": -1.36, "ωB97M-V": -1.42}], "agreement": {"margin": 0.05, "all methods": {"on_each_member's_sign": {"agree": 3, "disagree": 0}, "on_each_pair's_order": {"agree": 3, "disagree": 0}}, "RPA against RPA+rSE": {"on_each_member's_sign": {"agree": 3, "disagree": 0}, "on_each_pair's_order": {"agree": 3, "disagree": 0}, "mean_difference": 0.157, "mean_absolute_difference_as_percent_of_the_mean_size": 12.6, "mean_absolute_difference_in_changes_between_members_as_percent_of_their_mean_size": 21.2}, "r²SCAN+rVV10 against RPA+rSE": {"on_each_member's_sign": {"agree": 3, "disagree": 0}, "on_each_pair's_order": {"agree": 3, "disagree": 0}, "mean_difference": 0.0133, "mean_absolute_difference_as_percent_of_the_mean_size": 1.1, "mean_absolute_difference_in_changes_between_members_as_percent_of_their_mean_size": 9.1}, "rev-vdW-DF2 against RPA+rSE": {"on_each_member's_sign": {"agree": 3, "disagree": 0}, "on_each_pair's_order": {"agree": 3, "disagree": 0}, "mean_difference": 0.17, "mean_absolute_difference_as_percent_of_the_mean_size": 13.7, "mean_absolute_difference_in_changes_between_members_as_percent_of_their_mean_size": 24.2}, "RPBE-D3 against RPA+rSE": {"on_each_member's_sign": {"agree": 3, "disagree": 0}, "on_each_pair's_order": {"agree": 3, "disagree": 0}, "mean_difference": 0.17, "mean_absolute_difference_as_percent_of_the_mean_size": 13.7, "mean_absolute_difference_in_changes_between_members_as_percent_of_their_mean_size": 9.1}, "HSE06-D3 against RPA+rSE": {"on_each_member's_sign": {"agree": 3, "disagree": 0}, "on_each_pair's_order": {"agree": 3, "disagree": 0}, "mean_difference": 0.0267, "mean_absolute_difference_as_percent_of_the_mean_size": 2.2, "mean_absolute_difference_in_changes_between_members_as_percent_of_their_mean_size": 3.0}, "ωB97M-V against RPA+rSE": {"on_each_member's_sign": {"agree": 3, "disagree": 0}, "on_each_pair's_order": {"agree": 3, "disagree": 0}, "mean_difference": -0.02, "mean_absolute_difference_as_percent_of_the_mean_size": 1.6, "mean_absolute_difference_in_changes_between_members_as_percent_of_their_mean_size": 6.1}}}]}